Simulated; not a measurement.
{"formula": "Sr5YZn6", "space_group": "Cmmm", "property": "Bader charges", "method": {"name": "r²SCAN, with Bader's analysis of the density", "program": "our DFT code", "known_error": "In our tests on over 100 crystals, our DFT code's and VASP's mean charges of an element differed by 0.01 e in the median, and by about 0.3 e at most, in perchlorates, where our DFT code's match a calculation with all the electrons."}, "notes": ["Sites are numbered by element in the order of the structure's list, and are given only where an element's atoms differ by 0.05 e or more.", "A Bader charge is not an oxidation state: in a salt it's usually smaller, and in an alloy it also counts how the atoms share the space.", "Our own script averages the atoms' charges, and gives any maximum of the density on a bond between two like atoms of a non-metal or metalloid to those atoms.", "Electrons between the atoms, as in an electride, count as an atom's unless the density has a maximum there."], "structure": {"cell": {"a": 5.395, "b": 16.314, "c": 7.601}, "sites": [["Sr", "2a", 0, 0, 0], ["Sr", "4i", 0, 0.3322, 0], ["Sr", "4j", 0, 0.3309, 0.5], ["Y", "2d", 0, 0, 0.5], ["Zn", "4l", 0, 0.5, 0.285], ["Zn", "8n", 0, 0.1563, 0.266]], "relaxed_in": "r²SCAN", "starting_structure": "a guess, made by putting other elements into a known structure and scaling its cell"}, "values": {"mean_charges_e": {"Sr": 1.23, "Y": 1.44, "Zn": -1.26}, "charges_of_unlike_sites_e": {"Zn1": -1.23, "Zn2": -1.28}, "mean_basin_volumes_Å3": {"Sr": 21.6, "Y": 19.6, "Zn": 34.4}}, "ground_state": {"method": "r²SCAN", "program": "our DFT code", "energy_above_hull_meV_per_atom": 73, "magnetic_order": "none"}, "run_times": {"this_property": ["Our DFT code, r²SCAN single point with Bader charges (12 atoms, 270 k-points): 13 s on 16 vCPUs (AMD EPYC)."]}}